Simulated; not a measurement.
{"material": "P6₃mc ZnS(10-10) [4H polytype] on Fdd2 Sr₃As₄(110)", "family": "junctions of semiconductors and insulators", "design": {"substrate": "Sr3As4", "film": "ZnS P6_3mc", "fit": 1}, "method": "One abrupt interface between two stoichiometric slabs in vacuum, at 0 K, with the film strained to the substrate. Indices are on the axes of each space group's standard setting. Each crystal was relaxed beforehand in r²SCAN+rVV10 in VASP. The learned potential PET-MAD ranked its faces and endings, and with D3 chose the arrangement, and but for magnetic metals and some other magnets set the film's thinning and inner displacements and each slab's far face, which DFT holds as they are. r²SCAN+rVV10 in our DFT code (PAW, 480 eV, dipole correction) relaxed up to 6 Å on each side of the interface, and the same atoms of each slab alone, for up to three pairs of endings. The values are those of the pair with the highest work of separation less the cost of its two cuts, which is the potential's less what the bare slabs gain in DFT. Band edges are those of the unstrained bulk crystals in HSE06, plus any spin–orbit shift from r²SCAN in VASP, lined up by the atoms' potentials in each slab's middle, and followed to the interface along any field there.", "check_against_measurements": {"summary": "The valence offsets were compared with published measurements on 103 pairs, whatever face was measured, and the conduction offsets on 40, many of them derived from measured gaps. They were 0.91 and 0.93 eV off (root mean square). Half of the valence offsets were within 0.38 eV, but 19 missed by over 1 eV, and the worst by 3.9 eV. Sorted afterwards, those with a face that is said to be made neutral by a partly filled plane, or with a warning of a field, did no better than predicting no change, and those with a gap of over 6 eV were about 1.2 eV off. The work and the dipole are unchecked. About a fifth of the library was added after this comparison: most of its magnets, ordered alloys and semimetals, every crystal of over 24 atoms, and those with Pr, Nd or a noble gas.", "properties": {"valence offset": {"bar": "missed, with a mean error in a change of 0.92 eV, against a bar of 0.35 and 1.76 for predicting no change", "least_change_taken_as_resolved": "0.95 eV"}, "conduction offset": {"bar": "missed, with a mean error in a change of 0.70 eV, against a bar of 0.35 and 1.42 for predicting no change", "least_change_taken_as_resolved": "0.95 eV"}}}, "known_limit": "Our DFT code often warns that a k-mesh, which is shifted off Γ, lacks the crystal's symmetry. For 107 bulk crystals with that warning, the HSE06 gaps were within 0.1 eV of VASP's. Its effect on the slabs is untested.", "warnings": ["Nothing tests how far the two crystals would react in time, or whether this interface could be grown. Other faces, endings or oxygen contents can give very different values."], "caution": "Some of these results are doubtful; see the notes after them.", "substrate": {"formula": "Sr3As4", "space_group": "Fdd2", "lattice_lengths_A": [14.872, 17.891, 5.984], "face": "(110)", "cells_in_the_ending": 1, "outer_planes_before_relaxing": "As, Sr₂ at 0.9 Å, As₃ at 1.8 Å, Sr₂ at 2.8 Å (the cut goes through a plane of As₂, and leaves it partly filled, with As)", "on_the_relaxed_bare_face": "each element's outermost atom lies at a depth of 0.0 Å for As and 0.8 Å for Sr", "hse06_gap_eV": 1.13, "r2scan_rvv10_gap_without_spin_orbit_coupling_eV": 0.83, "spin_orbit_coupling_included": true, "bare_ionisation_energy_eV": 4.06, "bare_electron_affinity_eV": 2.93}, "film": {"formula": "ZnS", "space_group": "P6_3mc", "lattice_lengths_A": [3.796, 3.796, 12.425], "face": "(10-10)", "cells_in_the_ending": 1, "outer_planes_before_relaxing": "ZnS, Zn₂S₂ at 1.1 Å, ZnS at 2.2 Å", "on_the_relaxed_bare_face": "each element's outermost atom lies at a depth of 0.0 Å for S and 0.7 Å for Zn", "note": "The lattice lengths are the unstrained crystal's, and the bare levels the strained film's.", "hse06_gap_eV": 3.44, "r2scan_rvv10_gap_without_spin_orbit_coupling_eV": 2.73, "spin_orbit_coupling_included": true, "bare_ionisation_energy_eV": 6.79, "bare_electron_affinity_eV": 3.34}, "fit": "3 cells of ZnS(10-10) on 2 of Sr₃As₄(110), with [1-210] along [1-10], in 139.2 Å² and 256 atoms; the film is strained by +2.1% and −3.7% in the plane and +0.4% along its normal", "values": {"valence_offset_eV": -1.41, "conduction_offset_eV": 0.9, "work_of_separation_J_per_m2": 0.67, "shortest_distance_across_A": 2.49, "interface_dipole_eV": 1.31, "alignment": "straddling (type I), with the lower conduction edge in Sr₃As₄ and the higher valence edge in Sr₃As₄"}, "standard_errors": {}, "definitions": {"valence_offset_eV": "The film's valence edge less the substrate's.", "conduction_offset_eV": "The film's conduction edge less the substrate's.", "work_of_separation_J_per_m2": "The energy to part the interface into two relaxed slabs, with the film still strained.", "shortest_distance_across_A": "The shortest distance between an atom of the substrate and one of the film.", "interface_dipole_eV": "How far joining raises the film's levels against the substrate's, from where a common vacuum level puts them."}, "search": ["the learned potential PET-MAD, with D3's dispersion, relaxed 32 placings, and has a work of separation of 0.73 J/m² for this one", "Sr₃As₄ ends, before relaxing and in one cell of its face, in As, Sr₂ at 0.9 Å, As₃ at 1.8 Å, Sr₂ at 2.8 Å (the cut goes through a plane of As₂, and leaves it partly filled, with As)", "ZnS ends, before relaxing and in one cell of its face, in ZnS, Zn₂S₂ at 1.1 Å, ZnS at 2.2 Å", "this ZnS is the 4H polytype, with four planes of anions to a repeat"], "other_endings": [], "bonding": "shortest distance across 2.49 Å (Zn–As, the film's atom first); contacts within 1.17 times their covalent radii and 0.7 Å of both atoms' shortest: Zn–As 2.9 per nm² at 2.49–2.70 Å, S–Sr 3.6 per nm² at 2.84–3.28 Å, Zn–Sr 1.4 per nm² at 3.03–3.16 Å", "structure": {"cell_A": [[0.0, 11.632, 0.0], [-11.967, 0.0, 0.0], [0.0, 0.0, 56.0]], "symbols": "As Sr Sr As As As Sr Sr As As As Sr Sr As As Sr Sr As As As Sr Sr As As As Sr Sr As As Sr Sr As As As Sr Sr As As As Sr Sr As As Sr Sr As As As Sr Sr As As As Sr Sr As As Sr Sr As As As Sr Sr As As As Sr Sr As As Sr Sr As As As Sr Sr As As As Sr Sr As As Sr Sr As As As Sr Sr As As As Sr Sr As As Sr Sr As As As Sr Sr As As As Sr Sr As Zn S Zn Zn S S Zn S Zn S Zn Zn S S Zn S Zn S Zn Zn S S Zn S Zn S Zn Zn S S Zn S Zn S Zn Zn S S Zn S Zn S Zn Zn S S Zn S Zn S Zn Zn S S Zn S Zn S Zn Zn S S Zn S Zn S Zn Zn S S Zn S Zn S Zn Zn S S Zn S Zn S Zn Zn S S Zn S Zn S Zn Zn S S Zn S Zn S Zn Zn S S Zn S Zn S Zn Zn S S Zn S Zn S Zn Zn S S Zn S Zn S Zn Zn S S Zn S Zn S Zn Zn S S Zn S Zn S Zn Zn S S Zn S", "substrate_atoms": 112, "positions_from_the_learned_potential_A": [[-11.87, 8.87, 6.67], [-4.64, 6.18, 7.52], [-0.08, 0.09, 7.64], [-6.02, 3.26, 8.23], [-1.54, 5.22, 8.35], [-4.28, 9.26, 8.45], [-2.99, 2.77, 9.53], [-1.42, 8.39, 9.36], [-4.43, 7.59, 10.37], [-1.68, 0.03, 10.21], [-5.95, 1.85, 10.36], [-0.16, 4.96, 11.26], [-4.64, 10.7, 11.33], [-0.11, 7.98, 12.17], [-3.1, 4.15, 12.31], [-1.65, 1.41, 13.17], [-3.14, 7.19, 13.21], [-2.98, 10.29, 14.09], [-4.6, 0.53, 14.14], [-1.48, 4.54, 14.15], [-5.98, 9.51, 15.1], [-4.48, 3.69, 15.1], [-1.48, 2.84, 16.06], [-4.6, 6.85, 16.07], [-2.98, 8.72, 16.11], [-3.14, 0.19, 16.99], [-1.65, 5.97, 17.04], [-3.1, 3.23, 17.89], [-0.11, 11.03, 18.03], [-4.64, 8.29, 18.88], [-0.15, 2.43, 18.93], [-5.97, 5.54, 19.81], [-1.61, 7.41, 19.85], [-4.47, 11.42, 19.86], [-2.98, 4.75, 20.82], [-1.49, 10.57, 20.82], [-4.47, 9.72, 21.78], [-1.61, 2.1, 21.78], [-5.97, 3.97, 21.83], [-0.15, 7.07, 22.71], [-4.64, 1.22, 22.75], [-0.11, 10.11, 23.61], [-3.14, 6.24, 23.78], [-1.76, 3.5, 24.58], [-3.14, 9.3, 24.64], [-3.02, 0.8, 25.66], [-4.77, 2.59, 25.85], [-1.45, 6.71, 25.53], [-6.0, 11.47, 26.58], [-4.25, 5.87, 26.73], [-1.19, 4.82, 27.17], [-4.5, 8.96, 27.4], [-3.08, 10.97, 27.7], [-3.42, 2.48, 28.69], [-1.78, 8.29, 28.79], [-2.11, 5.27, 29.42], [-5.89, 8.87, 6.67], [-10.63, 6.18, 7.52], [-6.06, 0.09, 7.64], [-0.03, 3.26, 8.23], [-7.53, 5.22, 8.35], [-10.27, 9.26, 8.45], [-8.97, 2.77, 9.53], [-7.41, 8.39, 9.36], [-10.41, 7.59, 10.37], [-7.66, 0.03, 10.21], [-11.93, 1.85, 10.36], [-6.14, 4.96, 11.26], [-10.63, 10.7, 11.33], [-6.09, 7.98, 12.17], [-9.08, 4.15, 12.31], [-7.63, 1.41, 13.17], [-9.13, 7.19, 13.21], [-8.96, 10.29, 14.09], [-10.58, 0.53, 14.14], [-7.47, 4.54, 14.15], [-11.96, 9.51, 15.1], [-10.46, 3.69, 15.1], [-7.47, 2.84, 16.06], [-10.58, 6.85, 16.07], [-8.96, 8.72, 16.11], [-9.13, 0.19, 16.99], [-7.63, 5.97, 17.04], [-9.08, 3.23, 17.89], [-6.09, 11.03, 18.03], [-10.62, 8.29, 18.88], [-6.13, 2.43, 18.93], [-11.95, 5.54, 19.81], [-7.59, 7.41, 19.85], [-10.46, 11.42, 19.86], [-8.97, 4.75, 20.82], [-7.47, 10.57, 20.82], [-10.46, 9.72, 21.78], [-7.59, 2.1, 21.78], [-11.95, 3.97, 21.83], [-6.13, 7.07, 22.71], [-10.62, 1.22, 22.75], [-6.09, 10.11, 23.61], [-9.07, 6.28, 23.62], [-7.62, 3.54, 24.57], [-9.16, 9.31, 24.63], [-8.94, 0.71, 25.63], [-10.58, 2.55, 25.73], [-7.42, 6.69, 25.45], [-0.07, 11.52, 26.43], [-10.48, 5.88, 26.28], [-7.29, 5.1, 27.33], [-10.69, 8.95, 27.46], [-9.11, 10.82, 27.73], [-8.73, 2.4, 28.26], [-7.5, 8.19, 28.18], [-9.18, 5.42, 28.87], [-2.46, 5.39, 48.65], [-0.42, 5.4, 49.33], [-11.64, 3.46, 48.28], [-5.72, 3.46, 47.52], [-9.37, 3.46, 48.17], [-3.57, 3.45, 48.12], [-9.06, 1.52, 47.03], [-6.63, 1.52, 46.91], [-2.76, 3.45, 45.81], [-0.49, 3.46, 45.93], [-11.85, 5.39, 44.77], [-5.85, 5.4, 44.7], [-9.55, 5.39, 44.74], [-3.55, 5.39, 44.79], [-8.87, 3.45, 43.68], [-6.57, 3.46, 43.69], [-2.88, 5.38, 42.55], [-0.58, 5.4, 42.54], [-11.86, 3.46, 41.46], [-5.88, 3.46, 41.47], [-9.56, 3.45, 41.46], [-3.58, 3.45, 41.47], [-8.87, 1.51, 40.38], [-6.57, 1.52, 40.39], [-2.88, 3.44, 39.25], [-0.58, 3.46, 39.24], [-11.86, 5.4, 38.16], [-5.88, 5.4, 38.17], [-9.56, 5.39, 38.16], [-3.58, 5.38, 38.17], [-8.87, 3.45, 37.07], [-6.57, 3.46, 37.08], [-2.88, 5.38, 35.95], [-0.58, 5.4, 35.94], [-11.86, 3.47, 34.87], [-5.9, 3.45, 34.87], [-9.57, 3.37, 34.87], [-3.6, 3.43, 34.93], [-8.8, 1.52, 33.68], [-6.52, 1.5, 33.73], [-2.96, 3.35, 32.73], [-0.63, 3.45, 32.67], [-0.36, 5.35, 31.2], [-5.77, 5.31, 31.58], [-9.94, 5.4, 31.96], [-3.54, 5.37, 31.83], [-8.57, 3.99, 30.82], [-6.41, 3.37, 30.37], [-2.46, 1.52, 48.65], [-0.42, 1.52, 49.33], [-11.64, 11.21, 48.28], [-5.72, 11.21, 47.52], [-9.37, 11.21, 48.17], [-3.57, 11.21, 48.12], [-9.06, 9.27, 47.03], [-6.63, 9.27, 46.91], [-2.76, 11.21, 45.81], [-0.49, 11.21, 45.93], [-11.85, 1.52, 44.77], [-5.85, 1.52, 44.7], [-9.55, 1.51, 44.74], [-3.55, 1.51, 44.79], [-8.87, 11.2, 43.68], [-6.57, 11.22, 43.69], [-2.88, 1.51, 42.55], [-0.58, 1.52, 42.54], [-11.86, 11.22, 41.46], [-5.88, 11.22, 41.47], [-9.56, 11.2, 41.46], [-3.58, 11.2, 41.47], [-8.87, 9.26, 40.38], [-6.57, 9.28, 40.39], [-2.88, 11.2, 39.25], [-0.58, 11.22, 39.24], [-11.86, 1.53, 38.16], [-5.88, 1.52, 38.17], [-9.56, 1.51, 38.16], [-3.58, 1.51, 38.17], [-8.87, 11.2, 37.07], [-6.57, 11.22, 37.08], [-2.88, 1.51, 35.95], [-0.58, 1.52, 35.94], [-11.83, 11.22, 34.93], [-5.85, 11.21, 34.88], [-9.53, 11.22, 34.78], [-3.54, 11.2, 34.82], [-8.75, 9.3, 33.69], [-6.47, 9.3, 33.71], [-2.92, 11.16, 32.56], [-0.55, 11.22, 32.66], [-11.61, 1.56, 32.03], [-5.78, 1.43, 31.51], [-9.49, 1.62, 31.29], [-3.46, 1.48, 31.46], [-8.7, 11.19, 30.34], [-6.43, 11.21, 30.22], [-2.46, 9.27, 48.65], [-0.42, 9.27, 49.33], [-11.64, 7.34, 48.28], [-5.72, 7.33, 47.52], [-9.37, 7.33, 48.17], [-3.57, 7.33, 48.12], [-9.06, 5.4, 47.03], [-6.63, 5.39, 46.91], [-2.76, 7.33, 45.81], [-0.49, 7.33, 45.93], [-11.85, 9.27, 44.77], [-5.85, 9.28, 44.7], [-9.55, 9.27, 44.74], [-3.55, 9.27, 44.79], [-8.87, 7.32, 43.68], [-6.57, 7.34, 43.69], [-2.88, 9.26, 42.55], [-0.58, 9.28, 42.54], [-11.86, 7.34, 41.46], [-5.88, 7.34, 41.47], [-9.56, 7.32, 41.46], [-3.58, 7.32, 41.47], [-8.87, 5.39, 40.38], [-6.57, 5.4, 40.39], [-2.88, 7.32, 39.25], [-0.58, 7.34, 39.24], [-11.86, 9.28, 38.16], [-5.88, 9.28, 38.17], [-9.56, 9.26, 38.16], [-3.58, 9.26, 38.17], [-8.87, 7.32, 37.07], [-6.57, 7.34, 37.08], [-2.88, 9.26, 35.95], [-0.58, 9.28, 35.94], [-11.86, 7.33, 34.85], [-5.9, 7.33, 34.85], [-9.56, 7.44, 34.88], [-3.59, 7.34, 34.92], [-8.9, 5.41, 34.02], [-6.62, 5.37, 33.8], [-2.98, 7.42, 32.7], [-0.62, 7.33, 32.62], [-11.6, 9.25, 32.09], [-5.69, 9.32, 31.45], [-9.48, 9.23, 31.4], [-3.39, 9.25, 31.36], [-8.77, 6.99, 30.8], [-6.5, 7.3, 30.67]], "relaxed_positions_A": [[-11.87, 8.87, 6.67], [-4.64, 6.18, 7.52], [-0.08, 0.09, 7.64], [-6.02, 3.26, 8.23], [-1.54, 5.22, 8.35], [-4.28, 9.26, 8.45], [-2.99, 2.77, 9.53], [-1.42, 8.39, 9.36], [-4.43, 7.59, 10.37], [-1.68, 0.03, 10.21], [-5.95, 1.85, 10.36], [-0.16, 4.96, 11.26], [-4.64, 10.7, 11.33], [-0.11, 7.98, 12.17], [-3.1, 4.15, 12.31], [-1.65, 1.41, 13.17], [-3.14, 7.19, 13.21], [-2.98, 10.29, 14.09], [-4.6, 0.53, 14.14], [-1.48, 4.54, 14.15], [-5.98, 9.51, 15.1], [-4.48, 3.69, 15.1], [-1.48, 2.84, 16.06], [-4.6, 6.85, 16.07], [-2.98, 8.72, 16.11], [-3.14, 0.19, 16.99], [-1.65, 5.97, 17.04], [-3.1, 3.23, 17.89], [-0.11, 11.03, 18.03], [-4.64, 8.29, 18.88], [-0.15, 2.43, 18.93], [-5.97, 5.54, 19.81], [-1.61, 7.41, 19.85], [-4.47, 11.42, 19.86], [-2.98, 4.75, 20.82], [-1.49, 10.57, 20.82], [-4.47, 9.72, 21.78], [-1.61, 2.1, 21.78], [-5.97, 3.97, 21.83], [-0.15, 7.07, 22.71], [-4.64, 1.22, 22.75], [-0.11, 10.11, 23.61], [-3.1, 6.27, 23.77], [-1.75, 3.5, 24.56], [-3.14, 9.31, 24.65], [-3.03, 0.8, 25.64], [-4.77, 2.59, 25.83], [-1.42, 6.71, 25.57], [-5.99, 11.46, 26.55], [-4.26, 5.86, 26.66], [-1.19, 4.74, 27.17], [-4.5, 8.95, 27.42], [-3.08, 10.98, 27.69], [-3.46, 2.49, 28.71], [-1.76, 8.25, 28.74], [-2.04, 5.22, 29.42], [-5.89, 8.87, 6.67], [-10.63, 6.18, 7.52], [-6.06, 0.09, 7.64], [-0.03, 3.26, 8.23], [-7.53, 5.22, 8.35], [-10.27, 9.26, 8.45], [-8.97, 2.77, 9.53], [-7.41, 8.39, 9.36], [-10.41, 7.59, 10.37], [-7.66, 0.03, 10.21], [-11.93, 1.85, 10.36], [-6.14, 4.96, 11.26], [-10.63, 10.7, 11.33], [-6.09, 7.98, 12.17], [-9.08, 4.15, 12.31], [-7.63, 1.41, 13.17], [-9.13, 7.19, 13.21], [-8.96, 10.29, 14.09], [-10.58, 0.53, 14.14], [-7.47, 4.54, 14.15], [-11.96, 9.51, 15.1], [-10.46, 3.69, 15.1], [-7.47, 2.84, 16.06], [-10.58, 6.85, 16.07], [-8.96, 8.72, 16.11], [-9.13, 0.19, 16.99], [-7.63, 5.97, 17.04], [-9.08, 3.23, 17.89], [-6.09, 11.03, 18.03], [-10.62, 8.29, 18.88], [-6.13, 2.43, 18.93], [-11.95, 5.54, 19.81], [-7.59, 7.41, 19.85], [-10.46, 11.42, 19.86], [-8.97, 4.75, 20.82], [-7.47, 10.57, 20.82], [-10.46, 9.72, 21.78], [-7.59, 2.1, 21.78], [-11.95, 3.97, 21.83], [-6.13, 7.07, 22.71], [-10.62, 1.22, 22.75], [-6.09, 10.11, 23.61], [-9.05, 6.31, 23.59], [-7.61, 3.55, 24.57], [-9.15, 9.3, 24.64], [-8.93, 0.72, 25.62], [-10.59, 2.56, 25.73], [-7.43, 6.68, 25.46], [-0.05, 11.54, 26.44], [-10.48, 5.83, 26.25], [-7.31, 5.11, 27.37], [-10.68, 8.94, 27.52], [-9.12, 10.81, 27.72], [-8.72, 2.4, 28.25], [-7.5, 8.21, 28.22], [-9.23, 5.43, 28.88], [-2.45, 5.39, 48.68], [-0.41, 5.39, 49.36], [-11.63, 3.45, 48.31], [-5.72, 3.45, 47.55], [-9.37, 3.45, 48.19], [-3.56, 3.45, 48.14], [-9.05, 1.51, 47.06], [-6.62, 1.51, 46.93], [-2.75, 3.45, 45.84], [-0.49, 3.45, 45.96], [-11.84, 5.39, 44.8], [-5.84, 5.39, 44.72], [-9.54, 5.38, 44.77], [-3.55, 5.39, 44.82], [-8.86, 3.44, 43.7], [-6.56, 3.46, 43.71], [-2.88, 5.38, 42.58], [-0.58, 5.4, 42.57], [-11.85, 3.46, 41.49], [-5.87, 3.46, 41.5], [-9.56, 3.44, 41.49], [-3.57, 3.44, 41.5], [-8.86, 1.5, 40.4], [-6.56, 1.52, 40.41], [-2.88, 3.44, 39.28], [-0.58, 3.46, 39.27], [-11.85, 5.4, 38.18], [-5.87, 5.4, 38.2], [-9.56, 5.38, 38.19], [-3.57, 5.38, 38.19], [-8.86, 3.44, 37.1], [-6.56, 3.46, 37.11], [-2.88, 5.38, 35.98], [-0.58, 5.4, 35.97], [-11.87, 3.47, 34.88], [-5.89, 3.44, 34.89], [-9.57, 3.36, 34.91], [-3.6, 3.42, 34.96], [-8.79, 1.51, 33.71], [-6.52, 1.49, 33.75], [-2.97, 3.35, 32.74], [-0.64, 3.45, 32.68], [-0.3, 5.35, 31.2], [-5.78, 5.29, 31.6], [-9.93, 5.4, 32.02], [-3.55, 5.37, 31.86], [-8.61, 3.99, 30.83], [-6.43, 3.36, 30.4], [-2.45, 1.51, 48.68], [-0.41, 1.52, 49.36], [-11.63, 11.21, 48.31], [-5.72, 11.21, 47.55], [-9.37, 11.21, 48.19], [-3.56, 11.2, 48.14], [-9.05, 9.27, 47.06], [-6.62, 9.27, 46.93], [-2.75, 11.2, 45.84], [-0.49, 11.21, 45.96], [-11.84, 1.51, 44.8], [-5.84, 1.52, 44.72], [-9.54, 1.51, 44.77], [-3.55, 1.51, 44.82], [-8.86, 11.2, 43.7], [-6.56, 11.21, 43.71], [-2.88, 1.5, 42.58], [-0.58, 1.52, 42.57], [-11.85, 11.21, 41.49], [-5.87, 11.21, 41.5], [-9.56, 11.2, 41.49], [-3.57, 11.2, 41.5], [-8.86, 9.26, 40.4], [-6.56, 9.27, 40.41], [-2.88, 11.2, 39.28], [-0.58, 11.21, 39.27], [-11.85, 1.52, 38.18], [-5.87, 1.52, 38.2], [-9.56, 1.5, 38.19], [-3.57, 1.5, 38.19], [-8.86, 11.2, 37.1], [-6.56, 11.21, 37.11], [-2.88, 1.5, 35.98], [-0.58, 1.52, 35.97], [-11.83, 11.21, 34.94], [-5.85, 11.2, 34.9], [-9.53, 11.21, 34.81], [-3.54, 11.2, 34.85], [-8.74, 9.29, 33.71], [-6.46, 9.3, 33.72], [-2.94, 11.15, 32.59], [-0.56, 11.22, 32.66], [-11.62, 1.56, 32.04], [-5.79, 1.42, 31.52], [-9.5, 1.61, 31.31], [-3.48, 1.48, 31.49], [-8.72, 11.18, 30.36], [-6.44, 11.21, 30.22], [-2.45, 9.27, 48.68], [-0.41, 9.27, 49.36], [-11.63, 7.33, 48.31], [-5.72, 7.33, 47.55], [-9.37, 7.33, 48.19], [-3.56, 7.33, 48.14], [-9.05, 5.39, 47.06], [-6.62, 5.39, 46.93], [-2.75, 7.33, 45.84], [-0.49, 7.33, 45.96], [-11.84, 9.27, 44.8], [-5.84, 9.27, 44.72], [-9.54, 9.26, 44.77], [-3.55, 9.27, 44.82], [-8.86, 7.32, 43.7], [-6.56, 7.33, 43.71], [-2.88, 9.26, 42.58], [-0.58, 9.27, 42.57], [-11.85, 7.34, 41.49], [-5.87, 7.34, 41.5], [-9.56, 7.32, 41.49], [-3.57, 7.32, 41.5], [-8.86, 5.38, 40.4], [-6.56, 5.4, 40.41], [-2.88, 7.32, 39.28], [-0.58, 7.33, 39.27], [-11.85, 9.28, 38.18], [-5.87, 9.28, 38.2], [-9.56, 9.26, 38.19], [-3.57, 9.26, 38.19], [-8.86, 7.32, 37.1], [-6.56, 7.33, 37.11], [-2.88, 9.26, 35.98], [-0.58, 9.27, 35.97], [-11.86, 7.32, 34.87], [-5.89, 7.33, 34.86], [-9.56, 7.44, 34.91], [-3.59, 7.34, 34.95], [-8.89, 5.4, 34.06], [-6.62, 5.36, 33.83], [-2.98, 7.41, 32.72], [-0.63, 7.32, 32.65], [-11.62, 9.24, 32.09], [-5.69, 9.32, 31.44], [-9.49, 9.23, 31.42], [-3.39, 9.24, 31.38], [-8.79, 6.98, 30.83], [-6.52, 7.29, 30.72]], "largest_force_eV_per_A": 0.021}, "notes_on_the_results": {"warnings": ["Sr₃As₄'s bare levels, and so the dipole, are those of its partly filled plane, and may be far from a real surface's. So may the line-up, where the crystals hardly bond."]}, "run_times": ["structure search with the learned potential PET-MAD and D3 (256 atoms): 695 s on 16 vCPUs (AMD EPYC).", "r²SCAN+rVV10 potentials and edges of a bulk crystal in our DFT code, 2 runs (8 to 14 atoms): 7 to 22 s each on 16 vCPUs (AMD EPYC).", "HSE06 band edges of a bulk crystal in our DFT code, 2 runs (8 to 14 atoms): 20 to 25 s each on 16 vCPUs (AMD EPYC, Intel Xeon).", "r²SCAN+rVV10 relaxation of a slab in our DFT code, 3 runs (112 to 256 atoms): 138 to 1,175 s each on 16 vCPUs (AMD EPYC, Intel Xeon).", "r²SCAN+rVV10 single point of a slab in our DFT code, 3 runs (112 to 256 atoms): 69 to 415 s each on 16 vCPUs (AMD EPYC)."]}